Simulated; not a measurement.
{"series": "Cl at the Σ7 (321)[-111] symmetric tilt boundary of fcc metals", "what_changes": "the host", "about": "These values are gathered from the members' own records, and the series may have further members that aren't given here. A pair of members is compared in the methods that have both. The methods disagree on it if two put it in opposite orders, each by more than any stated margin, and it's otherwise too close to tell if one is within that margin. Signs are counted likewise. A percentage is null where the mean size is within the margin. Agreement between methods doesn't show that they're right.", "quantities": [{"quantity": "segregation energy, in eV: the guest's lowest form at the boundary less its lowest in the bulk, so negative where it's bound", "methods_and_checks": ["r²SCAN relaxations, from a learned potential's search, with the other methods as single points on those structures, scaled to their own lattices. They're at 0 K, with one guest in a small periodic cell. In our tests on 14 cases in metals, twice the area moved the lowest segregation energy by 0.04 eV on average (6% of the mean size, and at most 0.20 eV), and the change in the work of separation by 0.05 eV on average (5% of the mean size, and at most 0.39 eV). Harder searches on other potentials found a form over 0.05 eV lower, in the bulk or at the boundary, in none of 40 random cases, and on the faces in 1 of 40. This sort missed its lab check, of segregation energies in metals. Differences between guests' enthalpies in one metal were off by 0.43 eV, or 139% of their measured size. The median of three of our higher-energy boundaries stood for a polycrystal. Ours is the lowest site's energy at 0 K, while a measurement is made hot, and averages over many sites."], "members": [{"member": "Cu", "r²SCAN": -1.03, "PBEsol": -0.93, "RPBE": -0.85}, {"member": "Rh", "r²SCAN": -1.62, "PBEsol": -1.63, "RPBE": -1.46}, {"member": "Ir", "r²SCAN": -2.24, "PBEsol": -2.19, "RPBE": -2.05}], "agreement": {"margin": 0.05, "all methods": {"on_each_member's_sign": {"agree": 3, "disagree": 0}, "on_each_pair's_order": {"agree": 3, "disagree": 0}}, "PBEsol against r²SCAN": {"on_each_member's_sign": {"agree": 3, "disagree": 0}, "on_each_pair's_order": {"agree": 3, "disagree": 0}, "mean_difference": 0.0467, "mean_absolute_difference_as_percent_of_the_mean_size": 3.3, "mean_absolute_difference_in_changes_between_members_as_percent_of_their_mean_size": 9.1}, "RPBE against r²SCAN": {"on_each_member's_sign": {"agree": 3, "disagree": 0}, "on_each_pair's_order": {"agree": 3, "disagree": 0}, "mean_difference": 0.177, "mean_absolute_difference_as_percent_of_the_mean_size": 10.8, "mean_absolute_difference_in_changes_between_members_as_percent_of_their_mean_size": 2.5}}}, {"quantity": "change in the ideal work of separation, in eV for each guest, when the boundary is parted into two free faces, with the guest in its lowest form on or just under either face", "methods_and_checks": ["r²SCAN relaxations, from a learned potential's search, with the other methods as single points on those structures, scaled to their own lattices. They're at 0 K, with one guest in a small periodic cell. In our tests on 14 cases in metals, twice the area moved the lowest segregation energy by 0.04 eV on average (6% of the mean size, and at most 0.20 eV), and the change in the work of separation by 0.05 eV on average (5% of the mean size, and at most 0.39 eV). Harder searches on other potentials found a form over 0.05 eV lower, in the bulk or at the boundary, in none of 40 random cases, and on the faces in 1 of 40. This sort passed its lab check, of the sign of a guest's effect on cohesion in metals. Most of those measurements are loose, and the size of the change is unchecked."], "members": [{"member": "Cu", "r²SCAN": -3.05, "PBEsol": -2.88, "RPBE": -2.87}, {"member": "Rh", "note": "In r²SCAN, on the faces, the cell without the guest is magnetic, which may be an artefact.", "r²SCAN": -3.61, "PBEsol": -3.49, "RPBE": -3.58}, {"member": "Ir", "r²SCAN": -4.73, "PBEsol": -4.49, "RPBE": -4.6}], "agreement": {"margin": 0.05, "all methods": {"on_each_member's_sign": {"agree": 3, "disagree": 0}, "on_each_pair's_order": {"agree": 3, "disagree": 0}}, "PBEsol against r²SCAN": {"on_each_member's_sign": {"agree": 3, "disagree": 0}, "on_each_pair's_order": {"agree": 3, "disagree": 0}, "mean_difference": 0.177, "mean_absolute_difference_as_percent_of_the_mean_size": 4.7, "mean_absolute_difference_in_changes_between_members_as_percent_of_their_mean_size": 7.1}, "RPBE against r²SCAN": {"on_each_member's_sign": {"agree": 3, "disagree": 0}, "on_each_pair's_order": {"agree": 3, "disagree": 0}, "mean_difference": 0.113, "mean_absolute_difference_as_percent_of_the_mean_size": 3.0, "mean_absolute_difference_in_changes_between_members_as_percent_of_their_mean_size": 8.9}}}]}